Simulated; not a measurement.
{"material": "amorphous Si₄₉Sr₂₆Sc₂₅ oxynitride with 22% N", "family": "silicate, aluminate and oxynitride glasses", "design": {"Al": 0, "Mg": 0, "Sr": 26, "La": 0, "Y": 0, "Sc": 25, "Ta": 0, "Ti": 0, "nitrogen": 22}, "nominal_atomic_percent": {"Si": 19.96, "Sr": 10.59, "Sc": 10.18, "O": 46.23, "N": 13.04}, "method": "One small cell of this glass, which a learned potential quenched from the melt. r²SCAN in the DFT code relaxed the atoms without spin, in a cell whose volume the potential had set, and HSE06 was run on the result. A gap lies between a cell's highest filled and lowest empty levels at Γ, so tail and defect states count. The formation energy is from the elements' crystals and O₂ and N₂ molecules, with no correction. The quench is many orders of magnitude faster than any real melt's, and the glass has no hydrogen or pores, so a deposited film may be denser or lighter. This composition may crystallise, unmix or lose nitrogen when it is really melted.", "check_against_measurements": "None of these values has been checked against measurements.", "atoms_in_the_cell": {"N": 11, "O": 37, "Sc": 9, "Si": 16, "Sr": 8}, "shows_crystalline_order": false, "formation_energy_ev_per_atom": -2.767, "r2scan_gap_ev": 2.854, "hse06_gap_ev": 3.747, "relaxation": {"converged": true, "steps": 7, "energy_change_ev": -0.174, "largest_force_left_ev_per_angstrom": 0.055}, "structure_from_the_learned_potential": {"cubic_cell_side_angstrom": 10.355, "positions_angstrom": {"N": [[7.732, 4.466, 0.858], [3.172, 3.462, 8.545], [8.416, 4.32, 3.831], [4.535, 0.371, 3.789], [2.58, 5.149, 3.14], [1.97, 6.015, 0.514], [7.443, 6.735, 2.388], [2.636, 3.987, 5.738], [10.299, 4.932, 6.077], [5.841, 0.307, 6.363], [3.219, 1.443, 6.554]], "O": [[10.002, 5.345, 1.78], [7.14, 8.594, 9.674], [8.999, 9.851, 0.632], [1.962, 9.196, 9.981], [2.424, 9.167, 3.208], [9.318, 9.387, 8.381], [9.456, 6.813, 4.332], [3.577, 9.117, 6.541], [7.676, 5.624, 5.991], [9.002, 1.501, 2.511], [0.422, 2.491, 4.84], [7.161, 6.059, 8.646], [0.562, 3.832, 9.956], [1.902, 1.547, 9.798], [4.576, 0.42, 8.68], [9.821, 6.275, 9.675], [5.613, 7.647, 5.139], [4.582, 5.834, 1.258], [4.93, 4.963, 4.35], [0.814, 0.595, 1.549], [3.408, 0.298, 1.222], [7.859, 2.781, 6.472], [5.174, 3.468, 6.741], [9.705, 9.27, 3.079], [5.599, 1.881, 1.209], [6.449, 2.143, 4.36], [6.037, 2.952, 9.27], [3.227, 3.536, 1.063], [7.314, 10.16, 4.119], [3.159, 6.694, 5.409], [0.754, 2.871, 7.55], [7.716, 0.958, 9.257], [4.815, 7.145, 7.554], [0.552, 8.719, 6.455], [4.789, 8.502, 2.122], [9.403, 0.415, 5.964], [8.227, 8.405, 6.191]], "Sc": [[4.26, 2.079, 10.073], [7.858, 6.598, 0.058], [8.605, 1.745, 4.694], [8.119, 8.295, 3.973], [5.434, 6.731, 2.894], [6.594, 3.972, 5.288], [6.881, 7.184, 7.02], [6.562, 1.807, 7.662], [7.252, 2.49, 0.514]], "Si": [[3.572, 3.042, 6.894], [3.082, 5.147, 1.483], [4.282, 7.689, 6.09], [0.919, 3.587, 5.978], [8.238, 9.797, 9.55], [4.277, 0.258, 7.026], [9.461, 9.351, 6.713], [8.283, 5.159, 2.322], [0.448, 5.392, 0.289], [9.08, 5.407, 5.042], [3.284, 5.181, 4.67], [3.836, 9.714, 2.695], [1.629, 2.963, 8.947], [5.948, 0.529, 4.66], [1.941, 0.208, 0.424], [9.643, 0.095, 1.99]], "Sr": [[4.403, 2.69, 3.068], [4.948, 5.104, 9.112], [4.635, 8.741, 10.026], [0.627, 3.114, 2.474], [8.911, 4.328, 8.091], [1.056, 7.269, 3.029], [1.234, 7.595, 8.398], [1.632, 0.122, 5.153]]}}, "structure_relaxed_by_dft": {"cubic_cell_side_angstrom": 10.355, "positions_angstrom": {"N": [[7.719, 4.514, 0.817], [3.189, 3.459, 8.523], [8.455, 4.316, 3.792], [4.485, 0.395, 3.836], [2.555, 5.069, 3.124], [1.986, 6.034, 0.505], [7.447, 6.755, 2.397], [2.641, 3.958, 5.739], [10.29, 4.882, 6.035], [5.83, 0.343, 6.352], [3.18, 1.397, 6.574]], "O": [[9.997, 5.391, 1.758], [7.152, 8.607, 9.701], [9.028, 9.854, 0.628], [1.981, 9.238, 10.017], [2.416, 9.164, 3.182], [9.308, 9.391, 8.387], [9.452, 6.829, 4.349], [3.594, 9.08, 6.565], [7.683, 5.588, 5.979], [8.999, 1.48, 2.533], [0.444, 2.436, 4.859], [7.149, 6.061, 8.656], [0.577, 3.855, 9.958], [1.917, 1.57, 9.801], [4.622, 0.426, 8.673], [9.837, 6.278, 9.653], [5.598, 7.645, 5.117], [4.578, 5.908, 1.314], [4.926, 4.956, 4.347], [0.821, 0.621, 1.57], [3.41, 0.351, 1.244], [7.844, 2.754, 6.471], [5.182, 3.374, 6.727], [9.735, 9.256, 3.058], [5.621, 1.85, 1.199], [6.456, 2.145, 4.333], [6.008, 2.954, 9.274], [3.353, 3.604, 0.974], [7.301, 10.161, 4.115], [3.147, 6.688, 5.345], [0.75, 2.891, 7.561], [7.722, 0.971, 9.285], [4.808, 7.048, 7.514], [0.526, 8.696, 6.468], [4.808, 8.563, 2.144], [9.379, 0.391, 5.964], [8.204, 8.389, 6.207]], "Sc": [[4.276, 2.075, 10.077], [7.882, 6.585, 0.027], [8.582, 1.702, 4.71], [8.161, 8.32, 3.961], [5.456, 6.789, 2.927], [6.552, 3.931, 5.309], [6.869, 7.137, 6.987], [6.557, 1.772, 7.663], [7.22, 2.505, 0.467]], "Si": [[3.568, 2.994, 6.885], [3.096, 5.171, 1.48], [4.271, 7.649, 6.077], [0.928, 3.554, 5.977], [8.238, 9.809, 9.561], [4.273, 0.234, 7.029], [9.435, 9.332, 6.722], [8.247, 5.173, 2.303], [0.463, 5.414, 0.289], [9.084, 5.402, 5.013], [3.279, 5.145, 4.651], [3.829, 9.746, 2.715], [1.643, 2.983, 8.951], [5.935, 0.54, 4.649], [1.949, 0.251, 0.446], [9.659, 0.102, 1.99]], "Sr": [[4.409, 2.702, 3.021], [4.928, 5.101, 9.18], [4.656, 8.781, 10.074], [0.507, 3.189, 2.564], [8.922, 4.325, 8.058], [1.08, 7.252, 3.043], [1.204, 7.677, 8.453], [1.634, 0.098, 5.17]]}}, "run_times": ["a learned potential's quench at 7 K/ps in LAMMPS, 4 melts to a run, 4 runs (398 to 402 atoms): 4,528 to 4,970 s each on 4 vCPUs (AMD EPYC).", "a learned potential's quench of 6 small cells in LAMMPS (79 atoms): 316 s on 4 vCPUs (AMD EPYC).", "r²SCAN relaxation, 6 runs (78 to 81 atoms): 37 to 78 s each on 16 vCPUs (AMD EPYC).", "r²SCAN single point, 6 runs (78 to 81 atoms): 6 to 10 s each on 16 vCPUs (AMD EPYC).", "HSE06 single point, 6 runs (78 to 81 atoms): 13 to 22 s each on 16 vCPUs (AMD EPYC)."]}